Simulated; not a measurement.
{"formula": "RuMo2S4", "space_group": "P-1", "property": "orbital make-up of the electronic states", "method": {"name": "r²SCAN, with Löwdin's projections of the states", "program": "our DFT code", "known_error": "In our tests on 61 crystals, our DFT code and VASP agreed within 0.05 eV on a centre and 1 point on a share nine times in ten, but another choice of orbitals often changes a share by 10 to 60% of itself, and typically moves a centre by 0.1 eV, or by 0.3 for an early metal's d and 0.7 for a metal's p."}, "notes": ["Our DFT code projects the states on free atoms' orbitals, made orthogonal by Löwdin's method, and our own script averages over energy, so counts and shares are approximate.", "A shell's centre is the mean energy of the middle 80% of its filled states, over all its element's atoms, and its marks are the means around their 10% and 90% points. Its count includes its share of the bonds, so a formally empty shell has one too.", "Energies are from the valence-band top, and states are counted down to −12 eV, or −17 for Mo 4d and S 3p. A shell may have gaps between its marks, so its centre is a mean and needn't be a level. Weight in a distant band can pull a mark far out, and the centre too.", "The shares of the highest filled and the lowest empty state are means over any states that are degenerate with them. Those within 0.3 eV can differ, since a flatter band nearby can outweigh that state.", "The rest of the states lies in shells that aren't named, such as most elements' outer s, or in no orbital, as between the atoms. Most metals' empty p shells aren't projected on, so their neighbours' counts and shares take in part of that weight."], "structure": {"cell": {"a": 6.477, "b": 6.471, "c": 6.571, "alpha": 94.48, "beta": 91.82, "gamma": 93.96}, "sites": [["Ru", "2i", 0.0918, 0.4474, 0.2662], ["Mo", "2i", 0.0442, 0.2298, 0.9043], ["Mo", "2i", 0.2697, 0.5887, 0.9448], ["S", "2i", 0.1222, 0.8674, 0.7773], ["S", "2i", 0.2101, 0.3819, 0.6205], ["S", "2i", 0.2814, 0.7726, 0.279], ["S", "2i", 0.3661, 0.276, 0.1142]], "relaxed_in": "r²SCAN", "starting_structure": "a guess, made by putting other elements into another crystal's structure, and relaxing or resizing it with learned potentials"}, "values": {"filled_shells": {"Ru 4d": {"electrons_per_atom": 6.9, "centre_eV": -3.19, "lower_mark_eV": -5.7, "upper_mark_eV": -1.0}, "Mo 4d": {"electrons_per_atom": 5.1, "centre_eV": -3.15, "lower_mark_eV": null, "upper_mark_eV": -0.7}, "S 3p": {"electrons_per_atom": 4.4, "centre_eV": -3.62, "lower_mark_eV": -5.8, "upper_mark_eV": -1.2}}, "shares_within_0.3_eV_of_the_valence_band_top_percent": {"Mo 4d": 51, "S 3p": 35, "Ru 4d": 10, "the rest": 4}, "shares_within_0.3_eV_of_the_conduction_band_bottom_percent": {"Mo 4d": 37, "Ru 4d": 35, "S 3p": 20, "the rest": 8}, "shares_of_the_highest_filled_state_percent": {"S 3p": 63, "Mo 4d": 28, "Ru 4d": 6, "the rest": 2}, "shares_of_the_lowest_empty_state_percent": {"Ru 4d": 44, "Mo 4d": 39, "S 3p": 9, "the rest": 8}}, "ground_state": {"method": "r²SCAN", "program": "our DFT code", "energy_above_hull_meV_per_atom": 5, "magnetic_order": "none"}, "notes_on_the_results": {"notes": ["Part of Mo 4d lies far down, among the s bands, which pull its lower mark down to −7.5 eV, so that isn't given as a value.", "The remaining notes are on the crystal's structure and ground state.", "At its size, the gap in r²SCAN is typically 20 to 40% too narrow, by our tests, and can be under half the real one."]}, "run_times": {"this_property": ["Our DFT code, r²SCAN single point with density of states (14 atoms, 5×5×5 k-mesh, 9×9×9 k-mesh for the density of states): 47 s on 16 vCPUs (AMD EPYC)."]}}